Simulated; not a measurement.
{"series": "Pd in place of W at the dislocations of W", "what_changes": "the dislocation", "about": "These values are gathered from the members' own records, and the series may have further members that aren't given here. A pair of members is compared in the methods that have both. The methods disagree on it if two put it in opposite orders, each by more than any stated margin, and it's otherwise too close to tell if one is within that margin. Signs are counted likewise. A percentage is null where the mean size is within the margin. Agreement between methods doesn't show that they're right.", "quantities": [{"quantity": "the binding energy at the best place found, in eV (positive for attraction)", "methods_and_checks": ["Plane-wave PAW DFT, on periodic arrays of dislocations 1 to 4 nm apart. PBEsol relaxed the structures, or RPBE those of Fe, Co and Ni, and the other methods are single points. This kind of calculation narrowly missed its check against measurements. r²SCAN gave 9 of 13 bindings within a factor of 1.5 (median error 18%), while H in Al, N in Fe, O in Ta and Ag in Al were 36 to 70% too weak. Differences between like cases had 13 of 16 signs right, but a median error of 53%, where 50% was allowed. That covers only the hosts Al, Fe, Ni, Cu, Ag, Ta and W."], "members": [{"member": "1/2⟨111⟩ 71° mixed dislocation", "PBEsol": 1.12, "r²SCAN": 1.11, "RPBE": 0.99}, {"member": "1/2⟨111⟩ edge dislocation", "PBEsol": 1.3, "r²SCAN": 1.43, "RPBE": 1.23}, {"member": "1/2⟨111⟩ screw dislocation", "PBEsol": 1.23, "r²SCAN": 1.22, "RPBE": 1.14}, {"member": "⟨100⟩ edge dislocation", "PBEsol": 1.72, "r²SCAN": 1.78, "RPBE": 1.59}], "agreement": {"margin": 0.03, "all methods": {"on_each_member's_sign": {"agree": 4, "disagree": 0}, "on_each_pair's_order": {"agree": 6, "disagree": 0}}, "r²SCAN against PBEsol": {"on_each_member's_sign": {"agree": 4, "disagree": 0}, "on_each_pair's_order": {"agree": 6, "disagree": 0}, "mean_difference": 0.0425, "mean_absolute_difference_as_percent_of_the_mean_size": 3.9, "mean_absolute_difference_in_changes_between_members_as_percent_of_their_mean_size": 26.2}, "RPBE against PBEsol": {"on_each_member's_sign": {"agree": 4, "disagree": 0}, "on_each_pair's_order": {"agree": 6, "disagree": 0}, "mean_difference": -0.105, "mean_absolute_difference_as_percent_of_the_mean_size": 7.8, "mean_absolute_difference_in_changes_between_members_as_percent_of_their_mean_size": 11.8}}}]}